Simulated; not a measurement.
{"reaction": "MoF6 + SiH(NH2)3 → MoHF5 + SiF(NH2)3", "site": "SiH(NH2)3 stands for a hydride on nitride. The surface is silicon nitride.", "what": "Exchange. It breaks Mo–F and Si–H, and makes Mo–H and Si–F.", "about": "In area-selective deposition, unwanted growth often starts at a few sites or flaws of the surface that should stay bare. This is one first reaction at such a site, of a precursor, a fragment of one, an inhibitor, a co-reactant or a by-product. The second reactant is a small molecule that stands for one site of a surface, and its other groups only cap the bonds that would go on into the solid. It's free in the gas, so it lacks the solid's stiffness, crowding and neighbouring sites, and a cap that bends round and binds can set a value or a trend. Each molecule is taken as a monomer, though some dimerise, as many of Al's do. The entropies and rates are those of two free molecules, so they don't give a chance of sticking to a surface. The reaction was listed by rule, so the same pair may react faster in another way, and its molecules may never have been made. A complex may be held by a cap, and needn't be the lowest. Formulas show which atoms were joined at the start, and no multiple bonds.", "method": {"program": "PySCF 2.15.1, in Gaussian basis sets with density fitting. Elements beyond Kr have scalar-relativistic core potentials, and lighter ones no relativity.", "search": "The learned potential OrbMol-v2 searched each molecule's shapes, conformers and spins. It sought the path from random guesses with the bonds half made, and by drawing the free molecules together, and followed each saddle down on both sides. Isomers of one complex are taken to interconvert freely.", "structures": "The lowest few forms of each molecule and the lowest path's saddles were relaxed in ωB97X-D3(BJ), in def2-TZVP with def2-SVP on C and H. So were that path's intermediates, and the reactants' complex and the deepest one where the potential binds them by over 34 kJ/mol, in one whole spin. That functional also gave the harmonic vibrations (by finite differences), the dipoles, the Mayer bond orders and the Hirshfeld charges, whose free atoms are spherical, spin-restricted Hartree–Fock ones.", "energies": "Single points on those structures in def2-TZVPD, with no counterpoise correction. ωB97M-V is the main method, and each molecule has the spin that is lowest in it. Open shells are unrestricted, and so is a singlet saddle, pair's complex or molecule with a partly filled d shell, where ωB97X-D3(BJ) finds that lower. Those states were tested for stability only in that functional, from which the others start. The d⁰ molecules of Cr, Ru and Os were tested too, unless a doubt says otherwise, but are taken as open shells only where all four functionals prefer that by 8 kJ/mol or more, since exact exchange favours it. Other singlet molecules are restricted and untested. r²SCAN has no exact exchange, and usually puts barriers too low. Spin–orbit coupling is left out, but for the levels of free O, OH and halogen atoms, which are from separate first-order PBE0 runs in our DFT code.", "CCSD(T)": "On restricted Hartree–Fock orbitals with a frozen core, in def2-TZVPP, plus MP2's change on going to def2-QZVPP. It isn't extrapolated to a complete basis. Transition metals' outer s and p shells, and the d shells of Ga to Br and In to I, are correlated in these valence bases with no counterpoise correction, which overbinds their saddles and complexes (by up to 26 kJ/mol, or 39%, in a few tests in MP2).", "thermal_terms": "Ideal gases at 1 bar, of rigid rotors with unscaled harmonic vibrations, each in one conformer. The entropy of modes under about 100 cm⁻¹ is damped by Grimme's formula. All the methods share these terms.", "rates": "Transition-state theory from the free reactants over each saddle, with Eckart's tunnelling. That is in series with their meeting, as hard spheres 5 Å across, and with the products' parting, by detailed balance with such a meeting (or for a single product, with its falling apart at kT/h). They're forward rates, in the limit of high pressure, with any complex in a steady state. An error of 10 kJ/mol changes one eightfold at 300 °C. The shared entropies' error can be tenfold too, and isn't in the spread."}, "known_errors": ["Against measurements on small molecules, ωB97M-V missed three of our five marks. Its reaction enthalpies are off by 7 kJ/mol on average (8%) in 27 cases with no transition metal, which passed, and by 20 (24%) in 14 with one, which missed. Its 16 rates of abstraction are off threefold on average, which passed. Its 12 other rates are off twentyfold, and their changes between like cases by 106%, which missed. The worst are its only two of transition metals: Ti(NMe2)4 with NH3 is ten million times too slow, for no known reason, and Fe(CO)4 with H2, which changes spin, 20,000 times too fast. Its 20 activation energies are off by 7 kJ/mol (42%), which missed. In that order CCSD(T), which lacks that Ti case, is off by 6%, 16%, elevenfold, eightfold and 21%. Four more cases have no calculated rate. Nearly all the rates are of silanes and germanes, and none is of Mo, W, Ru, Rh or Ir, nor of an exchange between centres, a silylation, an addition to an oxo or a transfer of O.", "In 47 random cases with a rate, most of them small, a separate search from other random starts gave one over ten times higher in 1 (2%), by 300,000 times, and over ten times lower in 2.", "DFT refines only the potential's lowest saddle for a stage, unless that fails. ", "No site's model was checked against a measurement on a surface. So a small difference between two sites may be chance."], "molecules": {"MoF6": {"spin": "singlet", "reacting_bonds": ["Mo–F 1.82 Å, order 0.97"], "charges_e": ["Mo +1.15"], "dipole_D": 0.0, "symmetry_number": 24}, "SiH(NH2)3": {"spin": "singlet", "reacting_bonds": ["Si–H 1.49 Å, order 0.95"], "charges_e": ["Si +0.42"], "dipole_D": 1.11, "symmetry_number": 1}, "MoHF5": {"spin": "singlet", "reacting_bonds": ["Mo–H 1.65 Å, order 0.92"], "charges_e": ["Mo +1.06"], "dipole_D": 0.94, "symmetry_number": 1}, "SiF(NH2)3": {"spin": "singlet", "reacting_bonds": ["Si–F 1.61 Å, order 1.09"], "charges_e": ["Si +0.50"], "dipole_D": 2.21, "symmetry_number": 1}}, "reaction_enthalpy_at_298_K_kJ_mol": {"ωB97M-V": -56.7, "PW6B95-D3(BJ)": -52.6, "PBE0-D3(BJ)": -47.3, "r²SCAN-D4": -29.1, "CCSD(T)": -58.7, "range": "29.6 kJ/mol, 61% of their mean size", "signs": "agree"}, "of_which_zero_point_kJ_mol": 2.6, "reaction_entropy_at_298_K_J_mol_K": 22.0, "ωB97M-V_reaction_free_energy_at_1_bar_kJ_mol": {"100 °C": -64.9, "200 °C": -67.0, "300 °C": -69.1, "400 °C": -71.2}, "paths": [{"whole_spin": "singlet", "tries": 200, "path": "The lowest found. A lower one may exist.", "stages": [{"imaginary_mode_cm-1": "126i", "enthalpy_over_the_free_reactants_at_298_K_kJ_mol": {"ωB97M-V": 27.9, "PW6B95-D3(BJ)": 15.6, "PBE0-D3(BJ)": 25.3, "r²SCAN-D4": 19.3, "range": "12.3 kJ/mol, 56% of their mean size", "signs": "agree"}, "of_which_zero_point_kJ_mol": 6.9, "entropy_at_298_K_J_mol_K": -170.2, "parting": ["Mo–F 1.97 Å, order 0.63", "Si–H 1.63 Å, order 0.40"], "forming": ["Mo–H 1.80 Å, order 0.53", "Si–F 2.25 Å, order 0.21"], "other_bonds_between_the_two": ["Mo–Si 3.11 Å, order 0.23"], "charge_on_the_first_reactants_atoms_e": -0.22, "structure_Å": "Mo 0.00 0.00 0.00; F -1.81 0.12 -0.32; F 0.95 -1.38 -0.75; F -0.04 0.57 -1.77; F -0.21 1.66 0.73; F -0.65 -1.32 1.10; F 1.30 -0.09 1.47; N 3.65 -0.54 0.46; H 4.50 -0.76 -0.02; H 3.22 -1.32 0.92; Si 2.93 0.98 0.34; H 1.53 0.83 -0.47; N 3.77 1.79 -0.90; H 3.56 2.75 -1.12; H 4.08 1.29 -1.72; N 2.69 2.11 1.56; H 2.04 1.99 2.31; H 3.16 3.00 1.55"}], "lowest_complexes_found": [{"what": "the products' complex", "enthalpy_over_the_free_reactants_at_298_K_kJ_mol": {"ωB97M-V": -152.6, "PW6B95-D3(BJ)": -148.7, "PBE0-D3(BJ)": -140.6, "r²SCAN-D4": -123.6, "range": "29.0 kJ/mol, 21% of their mean size", "signs": "agree"}, "entropy_at_298_K_J_mol_K": -167.3, "parting": ["Mo–F 3.83 Å, order 0.00", "Si–H 2.60 Å, order 0.03"], "forming": ["Mo–H 1.64 Å, order 0.92", "Si–F 1.60 Å, order 1.14"], "other_bonds_between_the_two": ["Mo–N 2.27 Å, order 0.54"], "charge_on_the_first_reactants_atoms_e": -0.41}]}], "rates": {"°C": [100, 200, 300, 400], "log10_rate_constant_cm3_per_molecule_and_s": {"ωB97M-V": [-19.3, -18.3, -17.7, -17.2], "PW6B95-D3(BJ)": [-17.5, -17.0, -16.5, -16.2], "PBE0-D3(BJ)": [-18.9, -18.0, -17.4, -17.0], "r²SCAN-D4": [-18.1, -17.4, -16.9, -16.5], "range": [1.8, 1.3, 1.2, 1.0]}, "ωB97M-V_log10_chance_per_collision": [-9.7, -8.8, -8.2, -7.8], "ωB97M-V_limited_at_300_°C_by": "a saddle", "ωB97M-V_tunnelling_factor_at_the_highest_saddle": [1.0, 1.0, 1.0, 1.0]}, "run_times": ["search over shapes, conformers and spins, with the learned potential OrbMol-v2, 4 runs (7 to 11 atoms): 24 to 51 s each on 4 vCPUs (AMD EPYC).", "ωB97X-D3(BJ) relaxations and vibrations, and single points in four functionals, in PySCF, 4 runs (7 to 11 atoms): 147 to 287 s each on 8 vCPUs (AMD EPYC, Intel Xeon).", "search for a reaction's path, with the learned potential OrbMol-v2, 2 runs (18 atoms): 522 to 638 s each on 16 vCPUs (AMD EPYC).", "ωB97X-D3(BJ) saddle search and vibrations, and single points in four functionals, in PySCF (18 atoms): 2,151 s on 16 vCPUs (AMD EPYC).", "ωB97X-D3(BJ) relaxation of a complex, its vibrations, and single points in four functionals, in PySCF (18 atoms): 1,863 s on 16 vCPUs (AMD EPYC).", "CCSD(T) in a triple-zeta basis, and MP2 in that and a quadruple-zeta one, in PySCF (7 atoms): 585 s on 16 vCPUs (AMD EPYC).", "CCSD(T) in a triple-zeta basis, and MP2 in that and a quadruple-zeta one, in PySCF, 3 runs (7 to 11 atoms): 273 to 765 s each on 8 vCPUs (AMD EPYC, Intel Xeon)."]}